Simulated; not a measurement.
{"formula": "HfRhAl2", "space_group": "Cmcm", "property": "plasma frequency and Fermi velocity", "method": {"name": "r²SCAN", "program": "The DFT code and BoltzTraP2 26.3.1", "known_error": "In our tests on 28 metals, its plasma frequencies missed the measured ones by 13% in the median and were mostly too high, most of all in the magnets Fe and FeSn, at 1.7 and 2.6 times the measured."}, "notes": ["BoltzTraP2 interpolated the bands from 684 irreducible k-points. The sums over the Fermi surface are at 300 K, without spin–orbit coupling. The plasma frequency is Drude's, unscreened. All electrons are taken to have one mean free path λ, which isn't calculated. Correlations that make electrons heavier are left out."], "values": {"plasma_frequency_eV": 4.07, "rms_fermi_velocity_1e5_m_per_s": 4.78, "resistivity_times_mean_free_path_1e-16_ohm_m2": 16.0, "lowest_plasma_frequency_eV": 2.97, "highest_plasma_frequency_eV": 5.04, "resistivity_times_mean_free_path_along_best_axis_1e-16_ohm_m2": 11.0, "resistivity_times_mean_free_path_along_worst_axis_1e-16_ohm_m2": 28.0}, "structure": {"cell": {"a": 4.135, "b": 9.616, "c": 6.659}, "sites": [["Hf", "4c", 0, 0.0719, 0.25], ["Rh", "4c", 0, 0.7921, 0.25], ["Al", "8f", 0, 0.3614, 0.0503]], "relaxed_in": "r²SCAN", "starting_structure": "a guess, made by putting other elements into a known structure and scaling its cell"}, "ground_state": {"method": "r²SCAN", "program": "dft", "energy_above_hull_meV_per_atom": 54, "magnetic_order": "none"}, "notes_on_the_results": {"notes": ["The plasma frequency is 5.04 eV along a, 3.93 along b and 2.97 along c, with a root mean square of 4.07. On their own k-mesh, these sums have 0.46 states per eV and atom at the Fermi level.", "The resistivity times λ is 11.0 × 10⁻¹⁶ Ω m² along a, 16.4 along b and 28.0 along c, with a harmonic mean of 16.0."]}, "run_times": {"this_property": ["r²SCAN single point with band energies (8 atoms, 320 k-points, bands at 108 k-points): 15 s on 4 vCPUs (AMD EPYC).", "r²SCAN single point with band energies, 4 runs (8 atoms, 320 k-points): from 10 s (bands at 264 k-points) to 12 s (bands at 320 k-points) on 16 vCPUs (AMD EPYC), summing to 43 s.", "BoltzTraP2, band interpolation and Boltzmann transport, 3 runs (8 atoms, 6 bands): from 6 s (108 irreducible k-points) to 9 s (684 irreducible k-points) on 4 vCPUs (AMD EPYC), summing to 21 s.", "Together these used 14 vCPU-minutes."]}}